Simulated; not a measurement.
{"series": "On fluorinated bixbyite Y₂O₃(111), with 3.1 F per nm², one Y atom takes one py after another", "what_changes": "their number", "about": "These values are gathered from the members' own records, and the series may have further members that aren't given here. A pair of members is compared in the methods that have both. The methods disagree on it if two put it in opposite orders, each by more than any stated margin, and it's otherwise too close to tell if one is within that margin. Signs are counted likewise. A percentage is null where the mean size is within the margin. Agreement between methods doesn't show that they're right.", "quantities": [{"quantity": "the energy of the whole removal from this site, in eV", "methods_and_checks": ["A model of a step in thermal atomic layer etching. Materials and reagents are varied systematically, so this pair needn't be a known or workable etch. Each value is the energy of its equation's right side less the left, so a large positive one is a very unfavourable step. What isn't in square brackets is a gas. Each gas is the one written molecule, though some would condense or form dimers, as those of Al and Ga do strongly. Plane-wave PAW DFT, with no zero-point terms. Learned potentials proposed the structures, r²SCAN+rVV10 converged them, and any other method is a single point on those. RPBE has no dispersion term, so can put a state that dispersion binds, as it does a large adsorbed molecule, far too high. This sort of step hasn't been checked against measurements on surfaces. With two or more ligands on the atom, one search alone can miss a far lower form. "], "members": [{"member": "1", "note": "[surface] + pyridine → [vacancy] + YF₃(py).", "r²SCAN+rVV10": 7.09, "HSE06-D3(BJ)": 6.85, "rev-vdW-DF2": 6.24, "RPBE": 4.67, "ωB97M-V": 7.38}, {"member": "2", "note": "[surface] + 2 pyridine → [vacancy] + YF₃(py)₂.", "r²SCAN+rVV10": 5.97, "HSE06-D3(BJ)": 5.8, "rev-vdW-DF2": 5.24, "RPBE": 4.0, "ωB97M-V": 6.27}], "agreement": {"margin": 0.03, "all methods but RPBE": {"on_each_member's_sign": {"agree": 2, "disagree": 0}, "on_each_pair's_order": {"agree": 1, "disagree": 0}}, "all methods": {"on_each_member's_sign": {"agree": 2, "disagree": 0}, "on_each_pair's_order": {"agree": 1, "disagree": 0}}, "HSE06-D3(BJ) against r²SCAN+rVV10": {"on_each_member's_sign": {"agree": 2, "disagree": 0}, "on_each_pair's_order": {"agree": 1, "disagree": 0}, "mean_difference": -0.205, "mean_absolute_difference_as_percent_of_the_mean_size": 3.1, "mean_absolute_difference_in_changes_between_members_as_percent_of_their_mean_size": 6.3}, "rev-vdW-DF2 against r²SCAN+rVV10": {"on_each_member's_sign": {"agree": 2, "disagree": 0}, "on_each_pair's_order": {"agree": 1, "disagree": 0}, "mean_difference": -0.79, "mean_absolute_difference_as_percent_of_the_mean_size": 12.1, "mean_absolute_difference_in_changes_between_members_as_percent_of_their_mean_size": 10.7}, "ωB97M-V against r²SCAN+rVV10": {"on_each_member's_sign": {"agree": 2, "disagree": 0}, "on_each_pair's_order": {"agree": 1, "disagree": 0}, "mean_difference": 0.295, "mean_absolute_difference_as_percent_of_the_mean_size": 4.5, "mean_absolute_difference_in_changes_between_members_as_percent_of_their_mean_size": 0.9}, "RPBE against r²SCAN+rVV10": {"on_each_member's_sign": {"agree": 2, "disagree": 0}, "on_each_pair's_order": {"agree": 1, "disagree": 0}, "mean_difference": -2.19, "mean_absolute_difference_as_percent_of_the_mean_size": 33.6, "mean_absolute_difference_in_changes_between_members_as_percent_of_their_mean_size": 40.2}}}]}